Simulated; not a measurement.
{"property": "cleavage with guests", "host": "Al", "host_structure": "fcc", "plane": "(1 1 1)", "guest": "B between sites", "coverage": "3.63 per nm², which is 1 in 4 of the plane's own cells", "series": ["The cleavage of fcc Al on (1 1 1), with guests between sites, 1 in 4 cells", "The cleavage of fcc Al on (1 1 1), with B between sites"], "definition": "The guests lie in an ordered sheet at the cut. The work of separation is the energy to part the crystal at a cut, per unit area, and so is the sum of the two new faces' energies. The rigid one moves the two sides apart with no atom relaxed, and the traction is its slope with the opening. The relaxed work's change for each guest is the guest's energy on the new face less that in the crystal, which is the segregation energy in Rice and Wang's theory of embrittlement. A negative one weakens the crystal. The number of guests is fixed, as in a fast fracture, and every cell is neutral. The relaxed work takes them from their lowest form in the crystal to their lowest on a face, and the rigid one parts the crystal as it has relaxed around them. The rigid values are those of one cut. The cut one layer further along, or one that leaves the guests on the other half, can be weaker. Other defects of the same atoms in the crystal, such as a guest on a host atom's site, with that atom pushed out, weren't searched, and may be lower. The z axis is the plane's normal, so a slab's upper face is (1 1 1).", "method": "r²SCAN in VASP 6.6.1 (a patched build), on 28 sites that are 16.1 Å thick, in a cell of 5.64 × 5.64 Å at 60°, with about 12.5 Å of vacuum once they're apart. The learned potential PET-MAD ranked the plane's cuts, of which r²SCAN's lowest was taken, and searched the clean faces for a reconstruction in this cell. It then relaxed the guest from a grid over the faces and from just under them, and from the crystal's empty spheres near the cut, in 140 relaxations. r²SCAN relaxed the lowest forms, and every value and structure here is DFT's. In the crystal the plane's lattice and the cell's lean were held, and its height relaxed on the coarser mesh, so the traction at no opening isn't quite zero. The guest was given no moment of its own in its relaxations. Proposed forms in which a layer peels off, or a whole dense plane of a clean face slides onto other sites, were left out, since in a metastable crystal they begin another phase. The slab's middle, with 4 of its atoms, was held as in the crystal. The rest was relaxed on 48 k-points, and the energy is on 121 k-points, with Methfessel–Paxton smearing of 0.4 eV and, where its faces differ, a dipole correction. A relaxation had that only if the slab has a gap and its two vacuum levels differ by over 1 eV. The closed cell has the same points in the plane, and its cut was opened by lengthening its third vector, with fewer points along that as it opens, which can move the curve's tail by up to 3% of the work. All values are from plane waves to 600 eV and the PAW datasets Al and B_GW. Stresses were corrected for the basis's Pulay stress. The clean cells were run without spin. PBEsol, RPBE and r²SCAN+rVV10 repeated the key energies, and the traction at r²SCAN's peak, as single points on its structures, strained to their own lattices, but for r²SCAN+rVV10, which is on r²SCAN's. The other functionals had the starting moments of r²SCAN's magnetic states, and tried no others. Bader's charges are from critic2. Neighbours are listed out to 3.44 Å, or to 1.22 times the nearest one's distance if that is more, and gaps are those on the k-mesh. There is no spin–orbit coupling, zero-point motion or temperature.", "known_errors": "Values of this sort haven't been checked against measurements. In a few tests, a finer k-mesh, a thicker slab or single points in a second code, our DFT code, moved a guest's change in the relaxed work by about 0.01 eV, or under 1% of its cell's work. A harder search of 9 random cases moved none by over 0.01 eV. Those forms are included, but a face, or a guest on a site, may have a lower one too. The changes in the rigid work and the traction depend far more on the guest's form, and on how it lies to the cut: with N in AlN, two equally low forms give the first as 0.0 and −1.0 eV. ", "doubts": ["Some of these results are doubtful; see the notes after them."], "agreement_on_that_change": "The methods agree on the sign. They span 0.07 eV, or 93% of their mean size.", "change_in_the_rigid_work_eV_per_guest": {"r2SCAN": 0.87, "PBEsol": 1.05, "RPBE": 0.87, "r2SCAN+rVV10": 0.9}, "change_in_the_peak_traction_percent": {"r2SCAN": 10.9, "PBEsol": 32.7, "RPBE": 30.2, "r2SCAN+rVV10": 11.2}, "agreement_on_the_traction's_change": "The methods agree on the sign. They span 21.8 percentage points, or 103% of their mean size.", "relaxed_work_of_separation_J_per_m2": {"with_guests": {"r2SCAN": 1.827, "PBEsol": 1.924, "RPBE": 1.492, "r2SCAN+rVV10": 2.14}, "clean": {"r2SCAN": 1.89, "PBEsol": 1.954, "RPBE": 1.514, "r2SCAN+rVV10": 2.2}}, "peak_traction_GPa": {"with_guests": {"r2SCAN": 15.1, "PBEsol": 16.1, "RPBE": 14.1, "r2SCAN+rVV10": 15.6}, "clean": {"r2SCAN": 13.6, "PBEsol": 12.1, "RPBE": 10.8, "r2SCAN+rVV10": 14.0}}, "cut": {"bonds_broken_in_the_cell": "12 Al–Al of 2.82 Å", "outermost_atoms": "4 Al on both faces", "gap_between_its_atomic_planes_ang": 2.3}, "perfect_crystal_r2SCAN": {"space_group": "Fm-3m (225)", "conventional_cell_to_which_the_indices_refer": {"a_ang": 3.988}, "atoms": [{"element": "Al", "neighbours_ang": "12 Al at 2.820", "bader_charge_e": 0.0}]}, "guest_in_the_crystal_r2SCAN": {"distance_from_the_cut's_middle_ang": 0.0, "neighbours_ang": "6 Al at 2.122", "bader_charge_e": -3.61, "expansion_along_the_normal_on_the_coarser_mesh_ang": 0.2, "starts_on_the_coarser_mesh": [{"start": "one of the search's", "ended": "as the one given"}, {"start": "one of the search's", "energy_eV": 0.25, "distance_from_the_cut's_middle_ang": 2.5, "neighbours_ang": "1 Al at 2.086, 2 Al at 2.129, 2 Al at 2.222, 1 Al at 2.292, 1 Al at 3.040, 2 Al at 3.361"}, {"start": "a shake of the best", "energy_eV": 0.0}], "structure": {"cell_ang": [[5.64, 0.0, 0.0], [2.82, 4.884, 0.0], [-2.82, -1.628, 16.322]], "atoms_ang": ["Al 1.398 0.885 1.260", "Al 2.816 1.625 3.547", "Al 4.218 2.443 5.851", "Al 5.628 3.257 8.148", "Al 7.038 4.072 10.445", "Al 8.441 4.890 12.750", "Al 9.858 5.630 15.037", "Al 2.748 3.223 1.260", "Al 4.218 4.072 3.577", "Al 5.629 4.886 5.851", "Al 7.038 5.700 8.148", "Al 8.448 6.513 10.445", "Al 9.858 7.328 12.720", "Al 11.329 8.177 15.037", "Al 4.218 0.815 1.252", "Al 5.621 1.625 3.547", "Al 7.038 2.443 5.851", "Al 8.448 3.257 8.148", "Al 9.858 4.072 10.446", "Al 11.276 4.890 12.750", "Al 12.679 5.700 15.045", "Al 5.689 3.223 1.260", "Al 7.038 4.080 3.547", "Al 8.448 4.886 5.851", "Al 9.858 5.700 8.148", "Al 11.269 6.513 10.445", "Al 12.679 7.319 12.750", "Al 14.028 8.177 15.037", "B 1.398 2.443 16.310"]}}, "guest_on_a_face_r2SCAN": {"face": "upper", "height_over_the_host's_outermost_atom_ang": -1.36, "neighbours_ang": "3 Al at 2.128, 3 Al at 2.140", "bader_charge_e": -3.61, "work_function_eV": {"upper_face": 4.18, "lower_face": 4.13}, "starts_on_the_coarser_mesh": [{"start": "one of the search's", "energy_eV": 0.78, "face": "upper", "height_over_the_host's_outermost_atom_ang": 1.08, "neighbours_ang": "3 Al at 2.050, 1 Al at 3.348"}, {"start": "one of the search's", "energy_eV": 0.8, "face": "upper", "height_over_the_host's_outermost_atom_ang": 0.69, "neighbours_ang": "2 Al at 2.004, 1 Al at 2.198, 1 Al at 2.295, 1 Al at 3.397"}, {"start": "one of the search's", "energy_eV": -0.15, "outer_plane_slid_by_ang": 0.85, "face": "upper", "height_over_the_host's_outermost_atom_ang": -1.73, "neighbours_ang": "1 Al at 2.155, 2 Al at 2.174, 2 Al at 2.202, 1 Al at 2.233, 1 Al at 3.239, 2 Al at 3.346"}, {"start": "one of the search's", "ended": "as the one given"}, {"start": "a shake of the best", "energy_eV": -0.15, "outer_plane_slid_by_ang": 0.84, "face": "upper", "height_over_the_host's_outermost_atom_ang": -1.73, "neighbours_ang": "1 Al at 2.153, 2 Al at 2.173, 2 Al at 2.203, 1 Al at 2.237, 1 Al at 3.225, 1 Al at 3.310, 1 Al at 3.375"}], "structure": {"cell_ang": [[5.64, 0.0, 0.0], [2.82, 4.884, 0.0], [0.0, 0.0, 26.3]], "atoms_ang": ["Al 1.407 0.815 6.210", "Al 2.818 1.628 8.527", "Al 4.227 2.440 10.843", "Al 5.637 3.256 13.158", "Al 7.047 4.060 15.474", "Al 8.397 4.919 17.780", "Al 9.867 5.763 20.377", "Al 2.817 3.257 6.210", "Al 4.227 4.071 8.538", "Al 5.639 4.886 10.843", "Al 7.047 5.699 13.158", "Al 8.465 6.517 15.474", "Al 9.867 7.326 17.798", "Al 11.215 8.101 20.361", "Al 4.227 0.815 6.197", "Al 5.635 1.628 8.527", "Al 7.047 2.442 10.826", "Al 8.457 3.256 13.158", "Al 9.867 4.070 15.433", "Al 11.336 4.919 17.780", "Al 12.687 5.694 20.428", "Al 5.637 3.257 6.210", "Al 7.047 4.072 8.527", "Al 8.455 4.886 10.843", "Al 9.867 5.699 13.158", "Al 11.268 6.517 15.474", "Al 12.687 7.259 17.781", "Al 14.158 8.101 20.361", "B 12.687 8.957 19.065"]}}, "clean_slab_r2SCAN": {"work_function_eV": 4.08, "largest_move_from_the_crystal's_sites_ang": 0.04}, "rigid_opening_with_guests_r2SCAN": {"columns": ["opening_ang", "energy_J_per_m2", "traction_GPa"], "rows": ["0 | 0.0 | -1.18", "0.25 | 0.137 | 10.8", "0.45 | 0.394 | 14.4", "0.61 | 0.632 | 15.1", "0.65 | 0.692 | 15.1", "0.9 | 1.057 | 13.8", "1.4 | 1.628 | 8.9", "2.2 | 2.102 | 3.61", "apart | 2.4 | –"]}, "rigid_opening_clean_r2SCAN": {"columns": ["opening_ang", "energy_J_per_m2", "traction_GPa"], "rows": ["0 | 0.0 | 0.33", "0.25 | 0.172 | 11.3", "0.45 | 0.427 | 13.6", "0.65 | 0.695 | 12.9", "0.9 | 0.986 | 10.3", "1.4 | 1.387 | 5.84", "2.2 | 1.692 | 2.41", "apart | 1.893 | –"]}, "notes_on_the_results": {"doubts": ["The face is 0.15 eV lower for each guest if its whole outer plane slides by 0.8 Å, which sparser guests could hardly bring about, and which the closed crystal's halves could do only by shearing their cell. So that form was left out."]}, "run_times": ["r²SCAN relaxation of the crystal, in VASP (1 atoms): 97 s on 16 vCPUs (AMD EPYC).", "a search of cuts and their faces on the learned potential PET-MAD (7 atoms): 77 s on 16 vCPUs (AMD EPYC).", "r²SCAN relaxation of a slab, in VASP (7 atoms): 46 s on 16 vCPUs (AMD EPYC).", "r²SCAN relaxation of a slab, from a shake, in VASP (7 atoms): 198 s on 16 vCPUs (AMD EPYC).", "a search of faces in a wider cell on the learned potential PET-MAD (28 atoms): 206 s on 16 vCPUs (AMD EPYC).", "r²SCAN relaxation of a slab, in VASP, 5 runs (28 to 29 atoms): 111 to 662 s each on 32 vCPUs (AMD EPYC).", "r²SCAN relaxation of a slab, from a shake, in VASP, 2 runs (28 to 29 atoms): 525 to 769 s each on 32 vCPUs (AMD EPYC).", "a search of a guest's sites on the learned potential PET-MAD (28 atoms): 49 s on 16 vCPUs (AMD EPYC).", "r²SCAN single point of the closed cell, in VASP, 3 runs (28 to 29 atoms): 97 to 304 s each on 32 vCPUs (AMD EPYC, Intel Xeon).", "r²SCAN single point of a slab, in VASP, 4 runs (28 to 29 atoms): 180 to 519 s each on 32 vCPUs (AMD EPYC).", "r²SCAN single point of a partly opened cut, in VASP, 13 runs (28 to 29 atoms): 163 to 425 s each on 32 vCPUs (AMD EPYC, Intel Xeon).", "PBEsol relaxation of the crystal, in VASP (1 atoms): 20 s on 16 vCPUs (AMD EPYC).", "PBEsol single point of the closed cell, in VASP, 2 runs (28 to 29 atoms): 116 to 165 s each on 32 vCPUs (AMD EPYC, Intel Xeon).", "PBEsol single point of a slab, in VASP, 4 runs (28 to 29 atoms): 73 to 166 s each on 32 vCPUs (AMD EPYC, Intel Xeon).", "PBEsol single point of a partly opened cut, in VASP, 2 runs (28 to 29 atoms): 100 to 105 s each on 32 vCPUs (AMD EPYC).", "RPBE relaxation of the crystal, in VASP (1 atoms): 23 s on 16 vCPUs (AMD EPYC).", "RPBE single point of the closed cell, in VASP, 2 runs (28 to 29 atoms): 93 to 101 s each on 32 vCPUs (AMD EPYC).", "RPBE single point of a slab, in VASP, 4 runs (28 to 29 atoms): 60 to 223 s each on 32 vCPUs (AMD EPYC, Intel Xeon).", "RPBE single point of a partly opened cut, in VASP, 2 runs (28 to 29 atoms): 137 to 144 s each on 32 vCPUs (AMD EPYC).", "r²SCAN+rVV10 single point of the closed cell, in VASP, 2 runs (28 to 29 atoms): 144 to 344 s each on 32 vCPUs (AMD EPYC, Intel Xeon).", "r²SCAN+rVV10 single point of a slab, in VASP, 4 runs (28 to 29 atoms): 183 to 664 s each on 32 vCPUs (AMD EPYC).", "r²SCAN+rVV10 single point of a partly opened cut, in VASP, 2 runs (28 to 29 atoms): 323 to 382 s each on 32 vCPUs (AMD EPYC, Intel Xeon).", "a search of a guest's sites under the faces on the learned potential PET-MAD (28 atoms): 34 s on 16 vCPUs (AMD EPYC).", "a search of a guest's sites in the crystal on the learned potential PET-MAD (28 atoms): 117 s on 16 vCPUs (Intel Xeon).", "r²SCAN relaxation of the crystal with its guest, in VASP, 2 runs (29 atoms): 159 to 645 s each on 32 vCPUs (AMD EPYC).", "r²SCAN relaxation of the crystal with its guest, from a shake, in VASP (29 atoms): 1,281 s on 32 vCPUs (AMD EPYC)."]}